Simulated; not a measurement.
{"formula": "Y2ZnTe4", "space_group": "Pnma", "property": "effective masses", "method": {"name": "r²SCAN+rVV10 without spin–orbit coupling or phonons, as the bare bands' conductivity masses, averaged over each edge's carriers at 300 K", "program": "The DFT code and BoltzTraP2 26.3.1", "known_error": "In our tests against HSE06 with spin–orbit coupling, r²SCAN's mean masses were 8% off for the electrons of 12 semiconductors and 13% off for the holes of nine, which were mostly too light."}, "notes": ["A carrier's mass is the harmonic mean over directions.", "The distance to the next band is the least at one k-point, among the states within 0.1 eV of the edge.", "Spin–orbit coupling on its heavy atoms can change the masses markedly.", "Spin–orbit coupling splits a degenerate valence top, and can make the holes' density-of-states mass lighter.", "The remaining notes are on the crystal's structure and ground state.", "The gap in r²SCAN+rVV10 is typically 20 to 30% too narrow, by our tests.", "With spin–orbit coupling a gap in r²SCAN+rVV10 is usually too narrow, so it needn't be nearer the real one than the gap without."], "caution": "The crystal's structure or ground state is in some doubt; see the notes after the results.", "structure": {"cell": {"a": 15.11, "b": 8.724, "c": 7.086}, "sites": [["Y", "4a", 0, 0, 0], ["Y", "4c", 0.2437, 0.25, 0.5037], ["Zn", "4c", 0.4124, 0.25, 0.8951], ["Te", "4c", 0.0762, 0.25, 0.7449], ["Te", "4c", 0.4116, 0.25, 0.2636], ["Te", "8d", 0.1674, 0.5051, 0.2475]], "relaxed_in": "r²SCAN+rVV10", "starting_structure": "a guess, made by putting other elements into another crystal's structure, and relaxing or resizing it with learned potentials"}, "values": {"electron_mass_mₑ": 0.47, "electron_masses_by_direction_mₑ": {"along a": 0.28, "along b": 0.46, "along c": 1.8}, "electron_density_of_states_mass_mₑ": 0.56, "effective_density_of_conduction_states_at_300_K_per_cm3": 1e+19, "conduction_bottom_at": "Γ", "distance_to_the_next_conduction_band_eV": 0.17, "hole_mass_mₑ": 0.49, "hole_masses_by_direction_mₑ": {"along a": 0.43, "along b": 0.44, "along c": 0.67}, "hole_density_of_states_mass_mₑ": 0.78, "effective_density_of_valence_states_at_300_K_per_cm3": 1.7e+19, "valence_top_at": "Γ", "distance_to_the_next_valence_band_eV": 0.0}, "ground_state": {"method": "r²SCAN+rVV10", "program": "dft", "energy_above_hull_meV_per_atom": 40, "magnetic_order": "none"}, "notes_on_the_results": {"notes": ["Two bands meet at the valence top, to within 5 meV.", "The remaining notes are on the crystal's structure and ground state.", "The ground state's band edges weren't searched for again with spin–orbit coupling, so its gap with that may be too wide."]}, "run_times": {"this_property": ["r²SCAN+rVV10 single point with band energies, 6 runs (28 atoms, 12 k-points): from 27 s (bands at 20 k-points) to 2.9 min (bands at 320 k-points) on 16 vCPUs (Intel Xeon), summing to 11 min.", "BoltzTraP2, band interpolation and Boltzmann transport (28 atoms, 9 bands, 394 irreducible k-points): 10 s on 4 vCPUs (AMD EPYC).", "Together these used 3.0 vCPU-hours."]}}